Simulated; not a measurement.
{"series": "Thermal ALD from Ni(iPr-dad)2 and Al(CH3)2Cl and then H2", "what_changes": "the film or its face", "about": "These values are gathered from the members' own records, and the series may have further members that aren't given here. A pair of members is compared in the methods that have both. The methods disagree on it if two put it in opposite orders, each by more than any stated margin, and it's otherwise too close to tell if one is within that margin. Signs are counted likewise. A percentage is null where the mean size is within the margin. Agreement between methods doesn't show that they're right.", "quantities": [{"quantity": "the lowest temperature at which one dose of the precursor by itself leaves a C atom a nm² in broken ligands, in K", "methods_and_checks": ["Our own mean-field simulations of thermal ALD on one face of the film, every 25 °C from 50 to 650 °C, with rate constants from plane-wave DFT: rev-vdW-DF2's structures and vibrations, and each functional's single points. Doses are 10 Pa of the precursor for 2 s and 100 Pa of each co-reactant for 10 s. optB88-vdW is close kin to rev-vdW-DF2, and RPBE has no dispersion, which can give a molecule a false barrier to landing. The model has only the film's own surface and buries free carbon only where a quantity says so, so it can miss the decomposition that ends a real window. It assumes that by-products never return, so that an uphill cycle can run, that a dose of Si or B limits itself, and that just one layer of a compound film can react in a cycle, and mixes freely. It also assumes that H and a co-reactant's own species don't crowd the precursor's, though in DFT's layers they do. Many windows rest on that, so a note gives rev-vdW-DF2's value with shared crowding where it differs. Each cycle has its own list of steps, whose choice can change a carbon-bearing precursor's growth hundreds of times, and decide whether there is any. A full layer can jam, since a step's products need their whole size in it, which can give a false lack of growth. Growth can be very sensitive to those sizes: making one residue 7% smaller cut one cycle's a hundredfold, and giving fragments that differ only in H their own sizes, in place of one, moved some onsets by over 200 K, in several functionals alike. Growth counts as the film's where it's near its composition, the precursor doesn't go on depositing with its residues, and no one foreign solid stays favoured, with over one atom a nm² of its foreign elements on the face, through all the doses (in unlimited growth, the precursor's) of the last cycle, or of most of the last ones where they swing. One usually is after some dose, so a real film may be impure. Growth doesn't count as self-limited where a longer dose of the precursor, or of a co-reactant with Al or Zn, was found to raise the deposit steeply, to several layers. All four functionals put every checked deposition from a halide, a carbonyl or RuO4 too far uphill, by about half of its enthalpy's mean size, so a lack of growth, or etching, may be false even where they agree. This model missed our pass mark against published processes (70% of each outcome right, and temperatures within 50 K, better than guessing their median and 75% in order). So did an earlier version, whose cases guided its changes. It ran at its own doses, on flat faces, and is fitted to no case, but wasn't built blind to any. Growth counted, self-limited or not, at any temperature that the paper tried, unless one foreign solid stayed favoured. The figures are rev-vdW-DF2's. Its new cases are too few for a pass. Of 6 processes that grew the metal, it grew it in 3, but all of those are just old cases with one more dose. In 6 that grew an oxide or a nitride, it grew no metal, but nothing else either. For 7 precursors, its temperatures of decomposition were a mean 219 K from the published ones (42% of the absolute temperature; +162 K with its sign), or 120 K (23%; +40 K) if their carbon can become graphite, against 85 K for guessing their median. Many of the published ones are only upper bounds, and one is disputed. On the old cases, which are no test of the changes, it grew the metal in 19 of the 24 that did (RPBE in 4, and rev-vdW-DF2 in 2 if every adsorbate crowds every other), and wrongly in 3 of the 11 that didn't. It was off by 78 K (16%; +58 K) in 18 lowest reported temperatures of growth, against 47 K for guessing, and by 267 K (50%; +255 K) in 8 of decomposition, or 126 K (24%; +37 K) with graphite, against 86 K. Temperatures outside 50 to 650 °C count as those ends, and without graphite 9 of the 15 precursors didn't decompose below 650 °C. Most of the processes that grew the metal burn the ligands of Ru, Rh or Ir, and none confirms the model's growth from a chloride, or of a silicide or an aluminide. The model also missed our pass mark on published processes for Co, Cu, Ni, Pt, W and four nitrides, with no silicide or aluminide among them. They were listed beforehand, but the model was then changed after runs on closely related cycles, and a few weren't calculated. In rev-vdW-DF2 it grew the metal in 13 of 15 that did (7 if every adsorbate crowds every other, and 4 in RPBE), though two of those were only a Cu precursor's own decomposition. The count stayed at 13 until more of nitrogen's steps were added, which made it 14, but that came after these results had been seen, so the gain is no test. It grew the metal in just 2 of 12 more that had been set aside as poorer tests. It grew a conducting nitride in 2 of 10 that did, and only from 450 °C. Of 28 that gave an oxide, another nitride or nothing, it wrongly grew the conductor in 11 (4 with that crowding), and nothing in 14. With O₂ or O₃ as the only co-reactant, all 12 processes of Co, Cu, Ni and W really gave oxides, but it gave the metal in 7. It was off by a mean 122 K (23% of the absolute temperature; +89 K with its sign) in 11 lowest reported temperatures of growth, most of all on the nitrides, against 79 K for guessing their median. In 11 temperatures of decomposition, many only bounds and none on Cu or Ni, it was off by 264 K (51%; +264 K), or 135 K (26%; +84 K) with graphite, against 66 K. Those figures count as 650 °C the 2 that didn't grow below that, and the 7 that didn't decompose (1 with graphite)."], "members": [{"member": "NiAl(100)", "note": "None up to 923 K in RPBE. Perhaps lower in rev-vdW-DF2, r²SCAN+rVV10 and optB88-vdW. The precursor's carbon has no sink in the model's main runs, so any that stays shuts the face, and limits the growth by assumption. A lack of deposition by the precursor alone, or a window's upper end, is therefore no sign that it's stable. In the other limit, if its carbon can also become graphite with no barrier, which may be too easy, the precursor alone still stops up to 650 °C in rev-vdW-DF2. Other residues, or fragments that don't reach bare C, can still shut the face, so that is no sign of stability either. Near or below the simulated amounts of C*, DFT's layers rebuild the face or react, so their saturation is unsure, and a real face may go on reacting.", "rev-vdW-DF2": 323.0, "r²SCAN+rVV10": 323.0, "optB88-vdW": 323.0}, {"member": "NiAl(110)", "note": "None up to 923 K in RPBE. Perhaps lower in rev-vdW-DF2, r²SCAN+rVV10 and optB88-vdW. The precursor's carbon has no sink in the model's main runs, so any that stays shuts the face, and limits the growth by assumption. A lack of deposition by the precursor alone, or a window's upper end, is therefore no sign that it's stable. In the other limit, if its carbon can also become graphite with no barrier, which may be too easy, the precursor alone first goes on depositing at 500 °C in rev-vdW-DF2. Only bare C atoms and chains become graphite, so any other fragments can jam the face, and delay that by over 100 K.", "rev-vdW-DF2": 323.0, "r²SCAN+rVV10": 323.0, "optB88-vdW": 323.0}, {"member": "Ni₂Al₃(10-11)", "note": "None up to 923 K in RPBE. Perhaps lower in optB88-vdW. As the precursor lands, a ligand already lets go of much of its hold on the metal, so its binding includes that, and its first barriers aren't those of the whole molecule. Whether a search finds such a form is partly chance, and can make similar precursors' binding differ by over 2 eV. The precursor's carbon has no sink in the model's main runs, so any that stays shuts the face, and limits the growth by assumption. A lack of deposition by the precursor alone, or a window's upper end, is therefore no sign that it's stable. In the other limit, if its carbon can also become graphite with no barrier, which may be too easy, the precursor alone still stops up to 650 °C in rev-vdW-DF2. Other residues, or fragments that don't reach bare C, can still shut the face, so that is no sign of stability either. Near or below the simulated amounts of C*, DFT's layers rebuild the face or react, so their saturation is unsure, and a real face may go on reacting.", "rev-vdW-DF2": 348.0, "r²SCAN+rVV10": 348.0, "optB88-vdW": 323.0}], "agreement": {"margin": 25.0, "all methods": {"on_each_member's_sign": {"agree": 3, "disagree": 0}, "on_each_pair's_order": {"agree": 0, "disagree": 0, "too_close_to_tell": 3}}, "r²SCAN+rVV10 against rev-vdW-DF2": {"on_each_member's_sign": {"agree": 3, "disagree": 0}, "on_each_pair's_order": {"agree": 0, "disagree": 0, "too_close_to_tell": 3}, "mean_difference": 0.0, "mean_absolute_difference_as_percent_of_the_mean_size": 0.0, "mean_absolute_difference_in_changes_between_members_as_percent_of_their_mean_size": null}, "optB88-vdW against rev-vdW-DF2": {"on_each_member's_sign": {"agree": 3, "disagree": 0}, "on_each_pair's_order": {"agree": 0, "disagree": 0, "too_close_to_tell": 3}, "mean_difference": -8.33, "mean_absolute_difference_as_percent_of_the_mean_size": 2.5, "mean_absolute_difference_in_changes_between_members_as_percent_of_their_mean_size": null}}}, {"quantity": "the width of the film's window of self-limited growth up to 400 °C, in K (25 for each temperature in it)", "methods_and_checks": ["Our own mean-field simulations of thermal ALD on one face of the film, every 25 °C from 50 to 650 °C, with rate constants from plane-wave DFT: rev-vdW-DF2's structures and vibrations, and each functional's single points. Doses are 10 Pa of the precursor for 2 s and 100 Pa of each co-reactant for 10 s. optB88-vdW is close kin to rev-vdW-DF2, and RPBE has no dispersion, which can give a molecule a false barrier to landing. The model has only the film's own surface and buries free carbon only where a quantity says so, so it can miss the decomposition that ends a real window. It assumes that by-products never return, so that an uphill cycle can run, that a dose of Si or B limits itself, and that just one layer of a compound film can react in a cycle, and mixes freely. It also assumes that H and a co-reactant's own species don't crowd the precursor's, though in DFT's layers they do. Many windows rest on that, so a note gives rev-vdW-DF2's value with shared crowding where it differs. Each cycle has its own list of steps, whose choice can change a carbon-bearing precursor's growth hundreds of times, and decide whether there is any. A full layer can jam, since a step's products need their whole size in it, which can give a false lack of growth. Growth can be very sensitive to those sizes: making one residue 7% smaller cut one cycle's a hundredfold, and giving fragments that differ only in H their own sizes, in place of one, moved some onsets by over 200 K, in several functionals alike. Growth counts as the film's where it's near its composition, the precursor doesn't go on depositing with its residues, and no one foreign solid stays favoured, with over one atom a nm² of its foreign elements on the face, through all the doses (in unlimited growth, the precursor's) of the last cycle, or of most of the last ones where they swing. One usually is after some dose, so a real film may be impure. Growth doesn't count as self-limited where a longer dose of the precursor, or of a co-reactant with Al or Zn, was found to raise the deposit steeply, to several layers. All four functionals put every checked deposition from a halide, a carbonyl or RuO4 too far uphill, by about half of its enthalpy's mean size, so a lack of growth, or etching, may be false even where they agree. This model missed our pass mark against published processes (70% of each outcome right, and temperatures within 50 K, better than guessing their median and 75% in order). So did an earlier version, whose cases guided its changes. It ran at its own doses, on flat faces, and is fitted to no case, but wasn't built blind to any. Growth counted, self-limited or not, at any temperature that the paper tried, unless one foreign solid stayed favoured. The figures are rev-vdW-DF2's. Its new cases are too few for a pass. Of 6 processes that grew the metal, it grew it in 3, but all of those are just old cases with one more dose. In 6 that grew an oxide or a nitride, it grew no metal, but nothing else either. For 7 precursors, its temperatures of decomposition were a mean 219 K from the published ones (42% of the absolute temperature; +162 K with its sign), or 120 K (23%; +40 K) if their carbon can become graphite, against 85 K for guessing their median. Many of the published ones are only upper bounds, and one is disputed. On the old cases, which are no test of the changes, it grew the metal in 19 of the 24 that did (RPBE in 4, and rev-vdW-DF2 in 2 if every adsorbate crowds every other), and wrongly in 3 of the 11 that didn't. It was off by 78 K (16%; +58 K) in 18 lowest reported temperatures of growth, against 47 K for guessing, and by 267 K (50%; +255 K) in 8 of decomposition, or 126 K (24%; +37 K) with graphite, against 86 K. Temperatures outside 50 to 650 °C count as those ends, and without graphite 9 of the 15 precursors didn't decompose below 650 °C. Most of the processes that grew the metal burn the ligands of Ru, Rh or Ir, and none confirms the model's growth from a chloride, or of a silicide or an aluminide. The model also missed our pass mark on published processes for Co, Cu, Ni, Pt, W and four nitrides, with no silicide or aluminide among them. They were listed beforehand, but the model was then changed after runs on closely related cycles, and a few weren't calculated. In rev-vdW-DF2 it grew the metal in 13 of 15 that did (7 if every adsorbate crowds every other, and 4 in RPBE), though two of those were only a Cu precursor's own decomposition. The count stayed at 13 until more of nitrogen's steps were added, which made it 14, but that came after these results had been seen, so the gain is no test. It grew the metal in just 2 of 12 more that had been set aside as poorer tests. It grew a conducting nitride in 2 of 10 that did, and only from 450 °C. Of 28 that gave an oxide, another nitride or nothing, it wrongly grew the conductor in 11 (4 with that crowding), and nothing in 14. With O₂ or O₃ as the only co-reactant, all 12 processes of Co, Cu, Ni and W really gave oxides, but it gave the metal in 7. It was off by a mean 122 K (23% of the absolute temperature; +89 K with its sign) in 11 lowest reported temperatures of growth, most of all on the nitrides, against 79 K for guessing their median. In 11 temperatures of decomposition, many only bounds and none on Cu or Ni, it was off by 264 K (51%; +264 K), or 135 K (26%; +84 K) with graphite, against 66 K. Those figures count as 650 °C the 2 that didn't grow below that, and the 7 that didn't decompose (1 with graphite)."], "members": [{"member": "NiAl(100)", "note": "The precursor's carbon has no sink in the model's main runs, so any that stays shuts the face, and limits the growth by assumption. A lack of deposition by the precursor alone, or a window's upper end, is therefore no sign that it's stable. In the other limit, if its carbon can also become graphite with no barrier, which may be too easy, the precursor alone still stops up to 650 °C in rev-vdW-DF2. Other residues, or fragments that don't reach bare C, can still shut the face, so that is no sign of stability either. No calculated solid limits how fast AlHCl2 can leave, so that volatility is assumed. Near or below the simulated amounts of C*, DFT's layers rebuild the face or react, so their saturation is unsure, and a real face may go on reacting.", "rev-vdW-DF2": 0.0, "r²SCAN+rVV10": 0.0, "optB88-vdW": 0.0, "RPBE": 0.0}, {"member": "NiAl(110)", "note": "With shared crowding, 25 K. The precursor's carbon has no sink in the model's main runs, so any that stays shuts the face, and limits the growth by assumption. A lack of deposition by the precursor alone, or a window's upper end, is therefore no sign that it's stable. In the other limit, if its carbon can also become graphite with no barrier, which may be too easy, the precursor alone first goes on depositing at 500 °C in rev-vdW-DF2. Only bare C atoms and chains become graphite, so any other fragments can jam the face, and delay that by over 100 K. ", "rev-vdW-DF2": 0.0, "r²SCAN+rVV10": 0.0, "optB88-vdW": 0.0, "RPBE": 0.0}, {"member": "Ni₂Al₃(10-11)", "note": "As the precursor lands, a ligand already lets go of much of its hold on the metal, so its binding includes that, and its first barriers aren't those of the whole molecule. Whether a search finds such a form is partly chance, and can make similar precursors' binding differ by over 2 eV. The precursor's carbon has no sink in the model's main runs, so any that stays shuts the face, and limits the growth by assumption. A lack of deposition by the precursor alone, or a window's upper end, is therefore no sign that it's stable. In the other limit, if its carbon can also become graphite with no barrier, which may be too easy, the precursor alone still stops up to 650 °C in rev-vdW-DF2. Other residues, or fragments that don't reach bare C, can still shut the face, so that is no sign of stability either. Near or below the simulated amounts of C*, DFT's layers rebuild the face or react, so their saturation is unsure, and a real face may go on reacting.", "rev-vdW-DF2": 0.0, "r²SCAN+rVV10": 0.0, "optB88-vdW": 0.0, "RPBE": 0.0}], "agreement": {"margin": 25.0, "all methods but RPBE": {"on_each_member's_sign": {"agree": 0, "disagree": 0, "too_close_to_tell": 3}, "on_each_pair's_order": {"agree": 0, "disagree": 0, "too_close_to_tell": 3}}, "all methods": {"on_each_member's_sign": {"agree": 0, "disagree": 0, "too_close_to_tell": 3}, "on_each_pair's_order": {"agree": 0, "disagree": 0, "too_close_to_tell": 3}}, "r²SCAN+rVV10 against rev-vdW-DF2": {"on_each_member's_sign": {"agree": 0, "disagree": 0, "too_close_to_tell": 3}, "on_each_pair's_order": {"agree": 0, "disagree": 0, "too_close_to_tell": 3}, "mean_difference": 0.0, "mean_absolute_difference_as_percent_of_the_mean_size": null, "mean_absolute_difference_in_changes_between_members_as_percent_of_their_mean_size": null}, "optB88-vdW against rev-vdW-DF2": {"on_each_member's_sign": {"agree": 0, "disagree": 0, "too_close_to_tell": 3}, "on_each_pair's_order": {"agree": 0, "disagree": 0, "too_close_to_tell": 3}, "mean_difference": 0.0, "mean_absolute_difference_as_percent_of_the_mean_size": null, "mean_absolute_difference_in_changes_between_members_as_percent_of_their_mean_size": null}, "RPBE against rev-vdW-DF2": {"on_each_member's_sign": {"agree": 0, "disagree": 0, "too_close_to_tell": 3}, "on_each_pair's_order": {"agree": 0, "disagree": 0, "too_close_to_tell": 3}, "mean_difference": 0.0, "mean_absolute_difference_as_percent_of_the_mean_size": null, "mean_absolute_difference_in_changes_between_members_as_percent_of_their_mean_size": null}}}]}